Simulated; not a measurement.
{"formula": "Zr3Pd2PtGa3", "space_group": "P-6", "property": "plasma frequency and Fermi velocity", "method": {"name": "r²SCAN", "program": "The DFT code and BoltzTraP2 26.3.1", "known_error": "In our tests on 28 metals, its plasma frequencies missed the measured ones by 13% in the median and were mostly too high, most of all in the magnets Fe and FeSn, at 1.7 and 2.6 times the measured."}, "notes": ["BoltzTraP2 interpolated the bands from 203 irreducible k-points. The sums over the Fermi surface are at 300 K, without spin–orbit coupling. The plasma frequency is Drude's, unscreened. All electrons are taken to have one mean free path λ, which isn't calculated. Correlations that make electrons heavier are left out."], "values": {"plasma_frequency_eV": 1.61, "rms_fermi_velocity_1e5_m_per_s": 2.04, "resistivity_times_mean_free_path_1e-16_ohm_m2": 43.1, "lowest_plasma_frequency_eV": 1.09, "highest_plasma_frequency_eV": 2.33, "resistivity_times_mean_free_path_along_best_axis_1e-16_ohm_m2": 23.5, "resistivity_times_mean_free_path_along_worst_axis_1e-16_ohm_m2": 74.3}, "structure": {"cell": {"a": 7.177, "c": 7.043}, "sites": [["Zr", "3j", 0.0201, 0.4102, 0], ["Zr", "3k", 0.4137, 0.0252, 0.5], ["Pd", "1a", 0, 0, 0], ["Pd", "1b", 0, 0, 0.5], ["Pd", "2h", "1/3", "2/3", 0.2827], ["Pt", "2i", "2/3", "1/3", 0.2176], ["Ga", "6l", 0.0037, 0.7355, 0.25]], "relaxed_in": "r²SCAN", "starting_structure": "a guess, made by putting other elements into another crystal's structure, and relaxing or resizing it with learned potentials"}, "ground_state": {"method": "r²SCAN", "program": "dft", "energy_above_hull_meV_per_atom": 4, "magnetic_order": "none"}, "notes_on_the_results": {"notes": ["The plasma frequency is 1.09 eV in the ab plane and 2.33 along c, with a root mean square of 1.61. On their own k-mesh, these sums have 0.42 states per eV and atom at the Fermi level.", "The resistivity times λ is 74.3 × 10⁻¹⁶ Ω m² in the ab plane and 23.5 along c, with a harmonic mean of 43.1."]}, "run_times": {"this_property": ["r²SCAN single point with band energies, 5 runs (18 atoms, 6×6×6 k-mesh): from 16 s (bands at 36 k-points) to 79 s (bands at 320 k-points) on 16 vCPUs (AMD EPYC), summing to 4.0 min.", "BoltzTraP2, band interpolation and Boltzmann transport, 3 runs (18 atoms, 7 bands): from 2 s (36 irreducible k-points) to 3 s (203 irreducible k-points) on 4 vCPUs (AMD EPYC), summing to 7 s.", "Together these used 64 vCPU-minutes."]}}